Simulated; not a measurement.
{"formula": "Fr2PuO5", "space_group": "P4/mmm", "property": "magnetic ordering temperature, exchange couplings and magnons", "method": {"name": "r²SCAN linear response, with a classical Monte Carlo", "program": "The DFT code and UppASD 6.0.2", "known_error": "Our tests had too few crystals with such spins to give its error, but a weak ferromagnet's temperature can be over ten times too high."}, "notes": ["These values belong to the calculated collinear order, which may well not be the real one, and another order would have others.", "The spins are turned slightly, with all the electrons free to relax, and the energy is mapped on E = −Σ J e·e over pairs of unit vectors, so a positive J favours parallel spins.", "The response is on a k-mesh of 216 points, with 172 empty bands and a smearing of 0.1 eV.", "The response leaves out the U with which the crystal was relaxed.", "The Curie–Weiss temperature is much rougher than an ordering temperature, and can have the wrong sign where couplings compete.", "An element's sites are numbered as they come in the structure.", "The remaining notes are on the crystal's structure and ground state.", "Nearly all the compounds of Fr from which the hull is built are copies of like elements' compounds, so a missing competing phase is likelier than usual.", "r²SCAN+U can choose the wrong magnetic order, or give one to a crystal that really has none."], "caution": "Some of these results are doubtful; see the notes after them.", "structure": {"cell": {"a": 6.79, "c": 4.389}, "sites": [["Fr", "2e", 0, 0.5, 0.5], ["Pu", "1a", 0, 0, 0], ["O", "1b", 0, 0, 0.5], ["O", "4j", 0.194, 0.194, 0]], "relaxed_in": "r²SCAN+U (U = 1 eV on Pu)", "starting_structure": "a guess, made by putting other elements into another crystal's structure, with its cell estimated from like compounds, by learned potentials and a fit to DFT's volumes"}, "values": {"neel_temperature_K": null}, "ground_state": {"method": "r²SCAN+U", "program": "dft", "energy_above_hull_meV_per_atom": 89, "magnetic_order": "antiferromagnetic", "kind_of_order_is_decided_in_this_method": false}, "notes_on_the_results": {"notes": ["Because of the f moments of Pu, none of the figures below is given as a value.", "An oxide or a halide without a gap is often a false metal, whose couplings can be far from the real crystal's.", "In this calculation it is a metal. Its spins are Pu 1.99 μB, with what they induce around them. The moment on O1 (0.29 μB) counts as induced, and not as a spin. Spin–orbit coupling is left out, and the functional describes the f moments of Pu badly, so what follows may be far from the truth.", "The chief couplings in meV, each with the first atom's number of such neighbours and how their spins lie: Pu–Pu +11.7 (2 at 4.39 Å, parallel), −0.09 (4 at 8.08 Å, opposed), −0.01 (4 at 8.08 Å, parallel), +0.7 (2 at 8.78 Å, parallel).", "All of one atom's couplings add up to: Pu +25.0 meV. In such a sum each counts as positive where it favours this order. The model fades them out between 7 and 14 Å, and each sum is of the faded ones, though the chief couplings are given whole. In the model, parallel spins lie 0.11 meV per spin above this order, with the structure held.", "Cooled in UppASD, the model ends in another collinear order, 0.14 meV per spin below this order. That gain is 1.1% of the cooled state's energy. In that state the Pu–Pu pairs at 6.79 Å that are parallel in this order have a mean cosine of −1.00, and the Pu–Pu pairs at 8.08 Å that are parallel in this order have a mean cosine of −1.00.", "In a classical Monte Carlo (UppASD) the cooled state orders at 14 K, against 96 K in mean field. That state isn't the collinear order that was calculated. Its couplings of over a twentieth of the strongest join the spins only into chains. The Monte Carlo's figure then rests on what little holds the order together, and on the shape of the sample that was simulated, so it isn't given as a value. Whether and where the real crystal orders would also depend on quantum fluctuations and on the anisotropy, which is left out. The Curie–Weiss temperature is +94 K.", "The remaining notes are on the crystal's structure and ground state.", "The ground state's moments on plutonium are the spins alone, without the orbital moments that spin–orbit coupling brings. The real moments on plutonium, and their order, may be quite different, or they may vanish.", "The magnetic order is undecided, since the lowest states are too close to rank with confidence.", "The crystal comes out as a metal with its U, which suits insulators: a U favours moments, and an order of charges or orbitals that would open a gap can be missed.", "Spin–orbit coupling takes the ground state's density of states at the Fermi level from 0.48 to 0.31 per eV per atom."]}, "run_times": {"this_property": ["r²SCAN single point (16 atoms, 32 k-points, spin-polarised, light settings): 34 s on 4 vCPUs (AMD EPYC).", "r²SCAN single point with exchange couplings (16 atoms, 216 k-points, spin-polarised): 7.0 min on 32 vCPUs (AMD EPYC).", "UppASD, classical Heisenberg Monte Carlo temperature scan with the model's ground state and spin waves (2 spins and 50 couplings per cell, supercells of some thousands of spins): 33 s on 16 vCPUs (AMD EPYC).", "Together these used 3.9 vCPU-hours."]}}